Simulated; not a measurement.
{"property": "local vibrational modes of a defect", "host": "bixbyite Y₂O₃", "formula": "Y2O3", "defect": "a vacancy of O paired with an interstitial H", "symbol": "v_O–H_i", "charge": "+1", "space_group_of_the_host": "Ia-3", "series": ["Local modes of an interstitial H paired with another defect, in bixbyite Y₂O₃", "Local modes of v_O–H_i in bixbyite Y₂O₃, by charge", "Local modes of v_O–H_i(+1) across hosts"], "method": "Every value is calculated by DFT, and not measured, in the plane-wave PAW program VASP 6.6.1, and is in the meta-GGA r²SCAN unless it's under another method's name. The cell has 80 sites, on the lattice of r²SCAN in our DFT code, with one mean-value k-point, a cutoff of 500 eV and the PAW files H_GW, O_GW_new and Y_sv. Its charge has a uniform background, and its forces no correction for that. Each run began with a rough one in PBEsol, from neutral atoms, whose mismatch in charge can set off a BRMIX warning there. The form and spin that it starts from were the lowest at this charge in HSE06, in a search of many sites, shapes and spins in our DFT code, on an earlier build, in which this charge is stable for some Fermi levels. That leaves out states whose carrier spreads into the host's bands. Such a search misses a lower form in about 4% of cases. r²SCAN relaxed that start, and moved the light atom (H#1) by ±0.02 Å along three axes. The other force constants began as the perfect supercell's in r²SCAN, with guessed springs for new bonds. Those that a local mode needs were then calculated, by further moves along it, until at least 95% of it lay along calculated moves. That analysis is by our own code. To compare methods, the screened hybrid HSE06 and the GGAs PBEsol and RPBE were each set to relax the defect in that cell, and to move it there along the highest of those modes, up to three (only the highest of a degenerate set), allowing for a small change in their shape. All keep that one lattice. Each method's own would change its values. There is no dispersion term, spin–orbit coupling, temperature or zero-point expansion of the lattice.", "lab_check": "For modes of H, r²SCAN passed a check against 43 measured lines, mostly stretches, in Si, Ge, III–V and II–VI compounds and oxides. Taking the anharmonic fundamental where one is given, it was 3.3% off on average and 12% at worst, and its changes between defects in one host were 15% off, with the right sign in all 61 that were over 3%. Ten of those stretches have only a harmonic value, which was 5% too high on average. With the same anharmonic shifts, HSE06 was about 4% off (mostly too high), PBEsol 6% (mostly too low) and RPBE 3%. Over both H and heavier atoms, 45 isotope shifts were 4.6% off. Most of the measured lines were read in abstracts, reviews and tables, and no mode in a gap of the host's bands was among them.", "known_error": "In 95 defects in oxides, nitrides and other crystals with wide gaps, a cell of about twice this size changed local modes by 0.5% on average and 2.6% at most, but for one that relaxed otherwise. A 2×2×2 k-mesh changed those of about 120 defects by 0.2% on average and 3% at most. Harder PAW files at 950 eV changed 115 defects' modes by 0.5% on average and 7% at most. Moving every atom changed three defects' by at most 0.2%. A mode near a band's edge can count as local in one cell and not in another, and one can be missed if it's weakly localised, above all in a gap, or if it lies mostly on a displaced neighbour. Under 1,000 cm⁻¹ HSE06's values, which come from its forces, are now and then rough. ", "definitions": "A local mode here lies outside the perfect crystal's phonon bands (over 1% above their top, or in a gap and 2.5% clear of them), and has at least 30% of its kinetic energy on the light atoms and their neighbours. The defect's other atoms may have modes of their own, which are given apart, and only where they were calculated and lie over 2% above the bands. The point group is that of the atoms within about 3 Å of the defect, to 0.05 Å. Modes that it makes degenerate are given as one, at their mean, since the cell's shape and its k-points can split them, and can lower the point group too. Wavenumbers are harmonic unless they're called anharmonic, and are for each element's commonest isotope. Whether a mode shows in infrared absorption or Raman scattering isn't calculated. A light atom's force constants and own wavenumbers are with every other atom held, along its three principal axes, and aren't lines of a spectrum. Its quartiles are those of the wavenumbers among which its kinetic energy along that axis is shared once all atoms move. Inside the host's bands these are rough, since they rest mostly on the perfect crystal's force constants, and are no sharp lines. A small v is a vacancy.", "notes": ["In the search the H simply filled the vacancy's site, so this is substitutional H."], "structure_in_r²SCAN": {"shape": "One H lies on a 4-fold site of O, with 4 Y at 2.34 to 2.45 Å.", "point_group": "C1", "atoms_Å": {"H#1": "0.000 0.000 0.000", "Y#2": "-1.192 1.699 1.079", "Y#3": "-0.827 -1.433 -1.703", "Y#4": "1.600 -1.435 1.073", "Y#5": "1.574 1.331 -1.330", "O#6": "0.466 -2.781 -0.355", "O#7": "0.130 2.806 -0.461", "O#8": "0.447 0.109 -2.829", "O#9": "2.838 -0.313 -0.462"}, "largest_force_left_eV/Å": 0.004}, "electrons_in_r²SCAN": {"net_spin_μB": 0, "least_gap_within_one_spin_at_the_k_point_eV": 4.76, "energies_of_other_net_spins_above_it_unrelaxed_eV": {"2 μB": 4.74}}, "top_of_the_host's_phonon_bands_in_r²SCAN": "619 cm⁻¹, from the force constants of a perfect cell of 160 sites. Those lack the long-range field of the longest longitudinal optical waves, which may lie higher, or in a gap. Without that field a gap among the optical bands can also close, and a mode in it then isn't listed.", "local_modes": [{"r²SCAN_wavenumber_cm⁻¹": 1093, "degeneracy": 1, "lies": "76% above the host's phonon bands", "shares_of_its_kinetic_energy": {"H#1": 0.98}, "moves_for_a_longest_of_1": {"H#1": "0.43 -0.84 -0.33"}, "changes_of_bonds_with_those_moves": {"H#1–Y#2": 0.98, "H#1–Y#3": -0.59, "H#1–Y#4": -0.64, "H#1–O#6": -0.95, "H#1–O#7": 0.76, "H#1–O#8": -0.37, "H#1–O#9": -0.58}, "direction_of_H#1's_move": "22° from a ⟨111⟩ direction", "isotopes_in_r²SCAN": [{"change": "D in place of H at H#1", "wavenumber_cm⁻¹": 781, "shift_cm⁻¹": -311.3, "ratio_of_H's_to_D's": 1.398}], "by_method_cm⁻¹": {"r²SCAN": 1093, "HSE06": 1082, "PBEsol": 1038, "RPBE": 1087}, "methods'_range_as_%_of_their_mean": 5.1}, {"r²SCAN_wavenumber_cm⁻¹": 868, "degeneracy": 1, "lies": "40% above the host's phonon bands", "shares_of_its_kinetic_energy": {"H#1": 0.95}, "moves_for_a_longest_of_1": {"H#1": "-0.25 -0.46 0.85"}, "changes_of_bonds_with_those_moves": {"H#1–Y#2": -0.18, "H#1–Y#3": 0.24, "H#1–Y#4": -0.49, "H#1–Y#5": 0.87, "H#1–O#6": -0.32, "H#1–O#7": 0.62, "H#1–O#8": 0.92, "H#1–O#9": 0.34}, "direction_of_H#1's_move": "22° from a ⟨110⟩ direction", "isotopes_in_r²SCAN": [{"change": "D in place of H at H#1", "no_value": "It then mixes with other modes, or no longer counts as local."}], "by_method_cm⁻¹": {"r²SCAN": 868, "HSE06": 868, "PBEsol": 833, "RPBE": 858}, "methods'_range_as_%_of_their_mean": 4.0}, {"r²SCAN_wavenumber_cm⁻¹": 854, "degeneracy": 1, "lies": "38% above the host's phonon bands", "shares_of_its_kinetic_energy": {"H#1": 0.95}, "moves_for_a_longest_of_1": {"H#1": "-0.87 -0.29 -0.41"}, "changes_of_bonds_with_those_moves": {"H#1–Y#3": -0.77, "H#1–Y#4": 0.59, "H#1–Y#5": 0.49, "H#1–O#6": -0.19, "H#1–O#7": 0.26, "H#1–O#8": -0.27, "H#1–O#9": 0.78}, "direction_of_H#1's_move": "26° from a ⟨110⟩ direction", "isotopes_in_r²SCAN": [{"change": "D in place of H at H#1", "no_value": "It then mixes with other modes, or no longer counts as local."}], "by_method_cm⁻¹": {"r²SCAN": 854, "HSE06": 848, "PBEsol": 827, "RPBE": 852}, "methods'_range_as_%_of_their_mean": 3.2}], "light_atoms_in_r²SCAN": [{"atom": "H#1", "neighbours_Å": {"Y#2": 2.339, "Y#3": 2.375, "Y#4": 2.402, "Y#5": 2.453, "O#6": 2.843, "O#7": 2.847, "O#8": 2.866, "O#9": 2.893}, "principal_axes": [{"axis": "-0.43 0.84 0.33", "force_constant_eV/Å²": 4.36, "own_wavenumber_cm⁻¹": 1085, "quartiles_cm⁻¹": [1090, 1090, 1090]}, {"axis": "-0.25 -0.47 0.85", "force_constant_eV/Å²": 2.7, "own_wavenumber_cm⁻¹": 854, "quartiles_cm⁻¹": [870, 870, 870]}, {"axis": "0.87 0.28 0.41", "force_constant_eV/Å²": 2.61, "own_wavenumber_cm⁻¹": 838, "quartiles_cm⁻¹": [850, 850, 850]}], "harmonic_zero_point_energy_saved_by_D_meV": 50}], "bonds_by_method_Å": {"mean from H#1 to Y#2, Y#3 and Y#4": {"r²SCAN": 2.372, "HSE06": 2.38, "PBEsol": 2.381, "RPBE": 2.362}}, "host_crystal": {"primitive_cell_Å": ["5.3045 5.3045 5.3045", "5.3045 -5.3045 -5.3045", "-5.3045 5.3045 -5.3045"], "supercell_matrices": {"80 sites": [[1, 0, 1], [0, 1, 1], [-1, -1, 0]]}}, "run_times": ["r²SCAN relaxation, force constants and local modes, in VASP, in the small cell (80 atoms): 2,419 s on 16 vCPUs (AMD EPYC).", "HSE06 relaxation and displacements, in VASP, in the small cell (80 atoms): 3,727 s on 32 vCPUs (AMD EPYC).", "PBEsol relaxation and displacements, in VASP, in the small cell (80 atoms): 402 s on 16 vCPUs (Intel Xeon).", "RPBE relaxation and displacements, in VASP, in the small cell (80 atoms): 590 s on 16 vCPUs (Intel Xeon).", "r²SCAN single point at another spin, in VASP, in the small cell (80 atoms): 313 s on 16 vCPUs (AMD EPYC)."]}